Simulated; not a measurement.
{"material": "amorphous Si₅₃Mg₃₃Al₁₄ oxide", "family": "silicate, aluminate and oxynitride glasses", "design": {"Al": 14, "Mg": 33, "Sr": 0, "La": 0, "Y": 0, "Sc": 0, "Ta": 0, "Ti": 0, "nitrogen": 0}, "nominal_atomic_percent": {"Si": 20.39, "Mg": 12.69, "Al": 5.38, "O": 61.54}, "method": "One small cell of this glass, which a learned potential quenched from the melt. r²SCAN in the DFT code relaxed the atoms without spin, in a cell whose volume the potential had set, and HSE06 was run on the result. A gap lies between a cell's highest filled and lowest empty levels at Γ, so tail and defect states count. The formation energy is from the elements' crystals and O₂ and N₂ molecules, with no correction. The quench is many orders of magnitude faster than any real melt's, and the glass has no hydrogen or pores, so a deposited film may be denser or lighter. This composition may crystallise or unmix when it is really melted.", "check_against_measurements": "None of these values has been checked against measurements.", "atoms_in_the_cell": {"Al": 4, "Mg": 10, "O": 48, "Si": 16}, "shows_crystalline_order": false, "formation_energy_ev_per_atom": -2.943, "r2scan_gap_ev": 4.535, "hse06_gap_ev": 5.658, "relaxation": {"converged": true, "steps": 6, "energy_change_ev": -0.086, "largest_force_left_ev_per_angstrom": 0.021}, "structure_from_the_learned_potential": {"cubic_cell_side_angstrom": 10.097, "positions_angstrom": {"Al": [[9.451, 6.823, 0.057], [5.89, 5.341, 4.489], [4.609, 8.856, 8.886], [6.873, 3.148, 6.746]], "Mg": [[1.647, 8.12, 2.959], [7.599, 9.474, 4.715], [3.649, 0.728, 3.358], [1.096, 5.327, 5.312], [3.877, 3.329, 5.114], [9.521, 7.536, 4.821], [6.439, 1.039, 2.34], [6.624, 6.769, 9.499], [7.766, 3.309, 9.507], [3.008, 0.848, 7.736]], "O": [[4.241, 4.989, 3.786], [4.791, 0.498, 8.941], [6.615, 1.815, 0.579], [2.855, 8.931, 8.764], [2.445, 4.204, 6.231], [5.359, 1.416, 3.994], [0.464, 8.146, 9.947], [5.803, 6.774, 5.447], [3.204, 4.778, 8.713], [5.728, 7.969, 7.855], [5.885, 4.972, 9.476], [5.817, 9.435, 5.608], [1.78, 2.498, 8.215], [4.303, 7.32, 2.637], [5.836, 4.003, 5.63], [9.512, 2.593, 9.695], [0.445, 1.645, 2.579], [1.46, 7.342, 5.108], [0.124, 9.185, 3.354], [0.63, 4.158, 3.739], [8.602, 6.356, 8.65], [7.007, 1.54, 6.019], [9.646, 6.26, 3.02], [7.947, 7.009, 1.069], [2.721, 2.371, 3.74], [4.845, 9.933, 2.031], [9.422, 5.943, 6.016], [1.596, 9.736, 6.442], [7.821, 7.838, 3.733], [4.207, 1.498, 6.29], [1.309, 0.568, 9.798], [4.301, 2.846, 9.986], [8.21, 4.05, 7.475], [9.862, 0.917, 7.696], [3.964, 5.199, 1.097], [3.69, 8.168, 6.366], [2.85, 9.263, 4.111], [7.001, 5.446, 3.132], [1.65, 3.81, 1.681], [8.104, 0.633, 3.256], [2.049, 6.159, 2.63], [6.319, 2.558, 8.306], [0.116, 5.474, 0.762], [0.632, 4.907, 7.946], [9.057, 9.062, 6.028], [10.011, 1.15, 5.031], [2.626, 8.761, 1.24], [5.069, 8.004, 0.236]], "Si": [[1.74, 9.097, 9.935], [5.563, 1.012, 5.544], [2.395, 8.612, 5.501], [4.384, 4.478, 9.816], [5.505, 1.854, 9.51], [9.201, 5.344, 7.481], [10.09, 0.151, 6.312], [4.286, 8.524, 1.559], [8.024, 6.63, 2.698], [0.45, 1.707, 8.957], [9.71, 0.598, 3.481], [1.414, 2.878, 2.977], [3.669, 5.811, 2.528], [5.302, 7.992, 6.274], [0.723, 5.159, 2.222], [2.044, 4.105, 7.8]]}}, "structure_relaxed_by_dft": {"cubic_cell_side_angstrom": 10.097, "positions_angstrom": {"Al": [[9.442, 6.805, 0.083], [5.889, 5.337, 4.492], [4.597, 8.852, 8.873], [6.869, 3.136, 6.734]], "Mg": [[1.628, 8.129, 2.944], [7.626, 9.49, 4.749], [3.653, 0.748, 3.346], [1.079, 5.332, 5.305], [3.86, 3.337, 5.124], [9.522, 7.55, 4.831], [6.481, 1.048, 2.339], [6.62, 6.743, 9.514], [7.785, 3.193, 9.48], [2.992, 0.83, 7.699]], "O": [[4.224, 5.009, 3.805], [4.739, 0.503, 8.925], [6.619, 1.777, 0.541], [2.845, 8.88, 8.756], [2.414, 4.197, 6.251], [5.362, 1.455, 3.975], [0.473, 8.125, 10.01], [5.833, 6.771, 5.467], [3.19, 4.775, 8.725], [5.728, 8.008, 7.833], [5.857, 4.982, 9.449], [5.799, 9.437, 5.554], [1.794, 2.491, 8.232], [4.322, 7.319, 2.623], [5.823, 3.983, 5.618], [9.543, 2.557, 9.753], [0.444, 1.662, 2.563], [1.46, 7.349, 5.077], [0.128, 9.202, 3.36], [0.629, 4.179, 3.722], [8.59, 6.348, 8.672], [6.999, 1.521, 6.012], [9.66, 6.295, 3.028], [7.938, 7.012, 1.087], [2.713, 2.388, 3.746], [4.865, 9.936, 2.036], [9.41, 5.938, 6.036], [1.611, 9.738, 6.431], [7.825, 7.857, 3.755], [4.189, 1.482, 6.262], [1.338, 0.546, 9.792], [4.301, 2.84, 9.993], [8.204, 4.032, 7.494], [9.877, 0.927, 7.708], [3.997, 5.188, 1.112], [3.684, 8.169, 6.341], [2.84, 9.281, 4.089], [7.019, 5.455, 3.151], [1.665, 3.82, 1.672], [8.116, 0.656, 3.295], [2.052, 6.181, 2.595], [6.28, 2.558, 8.287], [0.074, 5.43, 0.772], [0.604, 4.878, 7.99], [9.081, 9.072, 6.031], [10.045, 1.172, 5.036], [2.649, 8.784, 1.239], [5.084, 8.019, 0.226]], "Si": [[1.748, 9.07, 9.937], [5.551, 1.02, 5.518], [2.391, 8.615, 5.475], [4.379, 4.467, 9.816], [5.486, 1.843, 9.492], [9.187, 5.335, 7.502], [0.011, 0.17, 6.31], [4.308, 8.534, 1.558], [8.032, 6.649, 2.722], [0.474, 1.694, 8.977], [9.722, 0.62, 3.491], [1.412, 2.896, 2.966], [3.668, 5.817, 2.523], [5.298, 8.008, 6.251], [0.721, 5.163, 2.223], [2.023, 4.107, 7.82]]}}, "run_times": ["a learned potential's quench at 7 K/ps in LAMMPS, 4 melts to a run, 4 runs (398 to 403 atoms): 2,911 to 3,661 s each on 4 vCPUs (Intel Xeon).", "a learned potential's quench of 6 small cells in LAMMPS (78 atoms): 218 s on 4 vCPUs (AMD EPYC).", "r²SCAN relaxation, 6 runs (78 atoms): 12 to 69 s each on 16 vCPUs (AMD EPYC, Intel Xeon).", "r²SCAN single point, 6 runs (78 atoms): 5 to 8 s each on 16 vCPUs (AMD EPYC).", "HSE06 single point, 6 runs (78 atoms): 12 to 34 s each on 16 vCPUs (AMD EPYC, Intel Xeon)."]}